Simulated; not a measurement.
{"material": "amorphous Si₈₅Ta₁₅ oxynitride with 29% N", "family": "silicate, aluminate and oxynitride glasses", "design": {"Al": 0, "Mg": 0, "Sr": 0, "La": 0, "Y": 0, "Sc": 0, "Ta": 15, "Ti": 0, "nitrogen": 29}, "nominal_atomic_percent": {"Si": 30.23, "Ta": 5.33, "O": 45.75, "N": 18.69}, "method": "One small cell of this glass, which a learned potential quenched from the melt. r²SCAN in the DFT code relaxed the atoms without spin, in a cell whose volume the potential had set, and HSE06 was run on the result. A gap lies between a cell's highest filled and lowest empty levels at Γ, so tail and defect states count. The formation energy is from the elements' crystals and O₂ and N₂ molecules, with no correction. The quench is many orders of magnitude faster than any real melt's, and the glass has no hydrogen or pores, so a deposited film may be denser or lighter. This composition may crystallise, unmix or lose nitrogen when it is really melted.", "check_against_measurements": "None of these values has been checked against measurements.", "atoms_in_the_cell": {"N": 16, "O": 38, "Si": 26, "Ta": 4}, "shows_crystalline_order": false, "formation_energy_ev_per_atom": -2.225, "r2scan_gap_ev": 3.502, "hse06_gap_ev": 4.495, "relaxation": {"converged": true, "steps": 9, "energy_change_ev": -0.332, "largest_force_left_ev_per_angstrom": 0.024}, "structure_from_the_learned_potential": {"cubic_cell_side_angstrom": 10.511, "positions_angstrom": {"N": [[2.501, 4.068, 6.724], [9.37, 1.43, 7.221], [5.231, 9.108, 4.266], [9.112, 2.884, 4.234], [1.487, 0.618, 1.086], [5.217, 3.921, 6.968], [0.224, 0.507, 3.709], [7.161, 6.397, 6.281], [2.629, 10.239, 3.697], [1.547, 2.338, 4.73], [6.526, 7.686, 0.697], [7.563, 8.411, 4.529], [2.746, 7.496, 3.615], [4.968, 6.38, 4.926], [1.53, 0.231, 6.594], [4.74, 6.043, 0.519]], "O": [[0.715, 6.05, 2.463], [1.988, 7.587, 8.933], [8.203, 4.064, 6.384], [0.782, 1.509, 8.985], [7.855, 2.787, 9.52], [2.751, 10.481, 9.134], [0.51, 5.724, 7.8], [0.361, 3.014, 2.362], [2.529, 3.938, 1.471], [7.804, 2.63, 1.855], [8.184, 8.315, 8.154], [4.383, 8.269, 9.642], [6.636, 3.64, 4.163], [3.653, 3.883, 9.163], [1.325, 5.427, 10.248], [5.886, 8.334, 6.926], [3.459, 8.89, 7.253], [7.173, 9.77, 2.156], [0.91, 8.746, 2.139], [6.526, 1.687, 6.778], [3.059, 4.679, 4.19], [7.205, 4.873, 0.543], [8.698, 7.565, 2.25], [10.361, 9.699, 8.513], [0.156, 4.727, 5.467], [9.603, 4.087, 0.43], [4.173, 2.428, 5.158], [6.661, 6.315, 8.9], [4.098, 1.084, 7.311], [8.699, 9.258, 0.095], [5.223, 2.924, 0.938], [3.961, 6.218, 7.893], [10.042, 7.291, 9.663], [2.166, 6.47, 5.849], [4.134, 8.744, 1.768], [10.361, 7.647, 4.272], [7.055, 0.945, 3.951], [8.569, 5.705, 4.202]], "Si": [[2.987, 10.419, 7.5], [3.272, 6.259, 4.638], [1.067, 7.503, 3.158], [6.032, 7.834, 5.322], [1.276, 10.311, 2.497], [0.118, 2.221, 3.739], [9.165, 4.394, 5.034], [7.597, 2.442, 3.485], [8.088, 3.506, 0.499], [6.772, 9.809, 3.735], [1.285, 5.262, 6.482], [3.808, 4.592, 7.719], [4.802, 7.809, 0.635], [1.664, 0.694, 10.038], [6.422, 6.144, 10.499], [4.991, 2.207, 6.563], [0.201, 0.583, 7.707], [0.837, 6.507, 9.177], [2.81, 3.36, 5.14], [1.614, 0.594, 4.855], [3.739, 8.946, 3.392], [7.825, 8.572, 1.296], [8.784, 7.359, 3.881], [6.989, 7.347, 7.664], [3.504, 7.72, 8.392], [9.322, 8.68, 9.221]], "Ta": [[8.008, 2.533, 7.6], [6.218, 4.953, 5.541], [4.09, 4.169, 0.483], [0.716, 4.556, 1.348]]}}, "structure_relaxed_by_dft": {"cubic_cell_side_angstrom": 10.511, "positions_angstrom": {"N": [[2.529, 4.079, 6.683], [9.322, 1.344, 7.187], [5.199, 9.193, 4.244], [9.115, 2.865, 4.276], [1.396, 0.619, 1.086], [5.229, 3.934, 6.943], [0.199, 0.504, 3.728], [7.208, 6.241, 6.38], [2.577, 10.229, 3.662], [1.567, 2.328, 4.699], [6.533, 7.708, 0.691], [7.508, 8.375, 4.529], [2.744, 7.505, 3.59], [4.964, 6.474, 4.959], [1.537, 0.241, 6.593], [4.737, 6.062, 0.518]], "O": [[0.735, 6.037, 2.468], [1.982, 7.629, 8.923], [8.334, 3.986, 6.481], [0.741, 1.504, 8.975], [7.857, 2.805, 9.529], [2.727, 10.49, 9.146], [0.553, 5.697, 7.819], [0.3, 3.084, 2.435], [2.484, 3.784, 1.448], [7.836, 2.66, 1.865], [8.182, 8.28, 8.172], [4.386, 8.296, 9.635], [6.645, 3.613, 4.182], [3.644, 3.88, 9.114], [1.428, 5.463, 10.279], [5.941, 8.287, 6.904], [3.474, 8.924, 7.258], [7.203, 9.767, 2.16], [0.858, 8.735, 2.147], [6.516, 1.666, 6.728], [3.121, 4.684, 4.167], [7.317, 4.948, 0.571], [8.684, 7.548, 2.28], [10.357, 9.678, 8.536], [0.182, 4.737, 5.442], [9.655, 4.068, 0.396], [4.169, 2.389, 5.138], [6.605, 6.31, 8.923], [4.107, 1.107, 7.322], [8.746, 9.211, 0.124], [5.26, 3.133, 0.83], [3.923, 6.239, 7.894], [10.057, 7.251, 9.661], [2.148, 6.483, 5.817], [4.133, 8.776, 1.748], [10.338, 7.625, 4.283], [7.079, 0.942, 3.945], [8.554, 5.679, 4.247]], "Si": [[2.995, 10.452, 7.523], [3.278, 6.274, 4.624], [1.043, 7.496, 3.168], [5.943, 7.936, 5.274], [1.216, 10.301, 2.496], [0.11, 2.219, 3.765], [9.171, 4.369, 5.08], [7.612, 2.454, 3.497], [8.111, 3.53, 0.495], [6.777, 9.826, 3.719], [1.304, 5.263, 6.476], [3.828, 4.61, 7.695], [4.811, 7.829, 0.627], [1.591, 0.655, 10.045], [6.425, 6.142, 0.021], [4.998, 2.214, 6.534], [0.188, 0.561, 7.705], [0.88, 6.498, 9.185], [2.832, 3.356, 5.114], [1.605, 0.582, 4.84], [3.717, 8.974, 3.358], [7.838, 8.557, 1.308], [8.757, 7.329, 3.908], [7.008, 7.285, 7.675], [3.501, 7.748, 8.395], [9.33, 8.636, 9.24]], "Ta": [[7.998, 2.477, 7.619], [6.193, 4.996, 5.526], [3.991, 4.244, 0.428], [0.736, 4.534, 1.35]]}}, "run_times": ["a learned potential's quench at 7 K/ps in LAMMPS, 4 melts to a run, 4 runs (397 to 402 atoms): 3,933 to 5,112 s each on 4 vCPUs (AMD EPYC).", "a learned potential's quench of 6 small cells in LAMMPS (76 atoms): 317 s on 4 vCPUs (AMD EPYC).", "r²SCAN relaxation, 6 runs (76 to 84 atoms): 29 to 123 s each on 16 vCPUs (AMD EPYC, Intel Xeon).", "r²SCAN single point, 6 runs (76 to 84 atoms): 6 to 18 s each on 16 vCPUs (AMD EPYC, Intel Xeon).", "HSE06 single point, 6 runs (76 to 84 atoms): 12 to 41 s each on 16 vCPUs (AMD EPYC, Intel Xeon)."]}